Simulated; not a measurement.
{"property": "energy of slip along a plane", "host": "MoSi2", "host_structure": "C11b", "slip": "slip by [1 0 0] on (0 1 1)", "series": ["The slip by [1 0 0] on (0 1 1) in C11b crystals", "Slip in C11b MoSi2"], "definition": "It's the generalised stacking-fault energy: the excess over the perfect crystal, for each unit of area, as the crystal above a plane slips on that below. Its highest value is the unstable fault energy, and isn't a dislocation's Peierls barrier. On the straight path the atoms and the cell relax only along the normal. Its second half mirrors its first. On the free path they also relax sideways, at right angles to the vector. No atom relaxes along the vector, and the plane keeps its smallest cell, so a lower route may exist. Where the plane has unlike gaps between its layers of atoms, the curve is for one of them, which the structure shows.", "method": "r²SCAN, with plane waves and PAW, in a leaning periodic cell of 21 atoms with no vacuum, and one slip plane in its 21 Å. The learned potential PET-MAD mapped 121 shifts, up to 1.1 Å to either side of the straight path, in each of 2 gaps between atomic planes, and chose the gap. Its lowest route gave the free path's starts. The plane waves faded out smoothly about a cutoff of 450 eV, with Gaussian smearing of 0.2 eV, and energies are taken to zero width. It was relaxed on 10×7×2 k-points, and its energy is on 18×13×2. The DFT code's search for lower electronic states ran on each final structure, and included magnetic ones. PBEsol, RPBE and LDA repeated the highest points as single points on r²SCAN's structures, at 300, 300 and 300 eV. The structures were scaled by 0.998 for PBEsol, 1.010 for RPBE and 0.993 for LDA, which brings the pure host to that functional's own volume. There is no spin–orbit coupling, and no vibration or temperature. Neighbours are listed out to 3.14 Å, or to 1.22 times the nearest one's distance if that is more.", "known_errors": "The energy of slip hasn't been checked against measurements. Cells half as long again moved six curves' tops by 0.3% on average. A search on a wider grid, with about four times the points, found no lower unbroken path for any of 20 curves drawn at random.", "geometry_r2SCAN": {"vector_in_the_printed_cells_ang": [-3.202, 0.0, 0.0], "its_length_ang": 3.202, "gap_between_the_atomic_planes_ang": 0.976}, "straight_path": {"highest_energy_mJ_per_m2": {"r2SCAN": 2024, "PBEsol": 2101, "RPBE": 1854, "LDA": 2091}, "agreement": "The methods agree on the sign. They span 247, or 12% of their mean size.", "its_share_of_the_vector": 0.5, "steepest_slope_r2SCAN_GPa": 21.91, "curve_r2SCAN": {"share_of_the_vector": [0.083, 0.167, 0.25, 0.333, 0.417, 0.5], "energy_mJ_per_m2": [283, 847, 1361, 1760, 1970, 2024], "restoring_stress_GPa": [18.78, 21.23, 17.1, 11.28, 4.41, -0.02], "expansion_along_the_normal_ang": [0.03, 0.1, 0.18, 0.26, 0.32, 0.35], "shortest_distance_across_the_plane_ang": ["Si–Mo 2.50", "Si–Si 2.47", "Si–Si 2.45", "Si–Si 2.45", "Si–Si 2.46", "Si–Si 2.46"]}, "at_the_highest_point_r2SCAN": {"on_the_coarser_mesh_mJ_per_m2": 2025, "nearest_inequivalent_atoms": [{"element": "Mo", "height_ang": -4.63, "neighbours_ang": "2 Si at 2.593, 2 Si at 2.600, 3 Si at 2.614, 2 Si at 2.618, 1 Si at 2.629, 1 Mo at 3.156", "bader_charge_e": 0.17}, {"element": "Si", "height_ang": -3.62, "neighbours_ang": "2 Mo at 2.552, 1 Si at 2.575, 2 Mo at 2.613, 2 Si at 2.627, 1 Mo at 2.629, 2 Si at 2.634, 1 Si at 3.050", "bader_charge_e": -0.05}, {"element": "Si", "height_ang": -2.64, "neighbours_ang": "2 Si at 2.508, 1 Si at 2.575, 2 Mo at 2.579, 1 Mo at 2.596, 2 Mo at 2.618, 2 Si at 2.627", "bader_charge_e": -0.06}, {"element": "Mo", "height_ang": -1.72, "neighbours_ang": "2 Si at 2.552, 2 Si at 2.570, 2 Si at 2.579, 1 Si at 2.587, 2 Si at 2.598", "bader_charge_e": 0.18}, {"element": "Si", "height_ang": -0.82, "neighbours_ang": "1 Si at 2.461, 2 Si at 2.508, 2 Mo at 2.570, 1 Mo at 2.587, 1 Mo at 2.599, 1 Si at 3.050", "bader_charge_e": -0.16}], "cell_ang": [[3.202, 0.0, 0.0], [1.601, 4.224, 0.0], [-1.601, -0.045, 21.088]], "atoms_ang": ["Si 1.601 0.585 0.494", "Mo 1.601 3.011 1.480", "Si 3.202 1.213 2.483", "Si 3.202 3.596 3.456", "Mo 1.601 1.798 4.437", "Si 0.000 -0.001 5.451", "Si 3.202 2.383 6.425", "Mo 1.601 0.584 7.350", "Si 1.601 3.010 8.250", "Si 1.601 1.169 9.883", "Mo 1.601 3.595 10.783", "Si 0.000 1.797 11.708", "Si 3.202 4.180 12.682", "Mo 1.601 2.382 13.696", "Si 0.000 0.583 14.676", "Si 0.000 2.967 15.650", "Mo 1.601 1.168 16.653", "Si 1.601 3.594 17.639", "Si 0.000 1.753 18.617", "Mo 3.202 4.179 19.611", "Si 1.601 2.381 20.604"]}}, "free_path": "It leapt 1.7 Å sideways between two points, past a ridge that wasn't calculated, so it gives no barrier.", "perfect_crystal_r2SCAN": {"space_group": "I4/mmm (139)", "unstrained_cell_to_which_the_indices_refer": {"a_ang": 3.202, "b_ang": 3.202, "c_ang": 7.818, "alpha": 90.0, "beta": 90.0, "gamma": 90.0}, "bulk_modulus_at_fixed_shape_and_sites_GPa": 222, "atoms": [{"element": "Si", "neighbours_ang": "1 Si at 2.576, 4 Mo at 2.605, 1 Mo at 2.621, 4 Si at 2.628", "bader_charge_e": -0.08}, {"element": "Mo", "neighbours_ang": "8 Si at 2.605, 2 Si at 2.621", "bader_charge_e": 0.16}]}, "run_times": ["r²SCAN relaxation of the perfect crystal, in the DFT code (3 atoms): 56 s on 8 vCPUs (AMD EPYC).", "a search of paths of slip on the learned potential PET-MAD (12 atoms): 37 s on 16 vCPUs (Intel Xeon).", "r²SCAN single points of the perfect crystal, in the DFT code (21 atoms): 105 s on 8 vCPUs (AMD EPYC).", "r²SCAN relaxations and single points along a slip, in the DFT code, 3 runs (21 atoms): 336 to 2,882 s each on 16 vCPUs (AMD EPYC).", "PBEsol search for the perfect crystal's volume, in the DFT code (3 atoms): 12 s on 8 vCPUs (AMD EPYC).", "PBEsol single points on r²SCAN's structures, in the DFT code (21 atoms): 139 s on 16 vCPUs (AMD EPYC).", "RPBE search for the perfect crystal's volume, in the DFT code (3 atoms): 15 s on 8 vCPUs (AMD EPYC).", "RPBE single points on r²SCAN's structures, in the DFT code (21 atoms): 146 s on 16 vCPUs (AMD EPYC).", "LDA search for the perfect crystal's volume, in the DFT code (3 atoms): 12 s on 8 vCPUs (AMD EPYC).", "LDA single points on r²SCAN's structures, in the DFT code (21 atoms): 152 s on 16 vCPUs (AMD EPYC)."]}